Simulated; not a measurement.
{"formula": "HfMnAu4", "space_group": "C2/m", "property": "magnetic ground state among collinear orders", "method": {"name": "r²SCAN", "program": "dft", "known_error": "On metals of V to Ni other than oxides and halides in our tests, it told rightly whether a magnet has a net moment or is an antiferromagnet in 82 of 96, made strong magnets' net moments 14% too large on average, and gave moments to 13 of 22 that have no magnetic order. Its competing phases and elements may have used one too. Put on one zero, their energies agreed within 0.13 meV per atom in nine of ten, but about one magnetic run in fifty ended in another state."}, "notes": ["The moments are spins alone, and a site's is that within a sphere whose radius is about 0.4 of its atom's shortest bond.", "A label such as Au2 counts that element's sites, in the structure's order.", "The values with spin–orbit coupling rest on a further run, with no atom moved and the spins started along c. All the others leave it out.", "The polarisation is averaged over about 0.1 eV.", "Moments that are too large can reverse the polarisation's sign, as they do in iron.", "In our tests r²SCAN made most magnetic metals' net moments too large, a few by over half. A weak moment can be several times too large, and even a large one may not be real."], "caution": "Some of these results are doubtful; see the notes after them.", "values": {"magnetic_order": "ferromagnetic", "kind_of_order_is_decided_in_this_method": true, "net_moment_μB_per_formula_unit": 4.43, "magnetisation_T": 0.49, "site_moments_μB": {"Mn": 4.29, "Au2": 0.03}, "spin_polarisation_at_fermi_level_percent": 23, "with_spin_orbit": {"sizes_of_spin_moments_μB": {"Mn": 4.28}, "net_spin_moment_μB_per_formula_unit": 4.44}, "without_it_on_the_same_k_points": {"sizes_of_spin_moments_μB": {"Mn": 4.29}, "net_spin_moment_μB_per_formula_unit": 4.44}, "list_of_orders": [{"order": "parallel spins", "energy_meV_per_magnetic_atom": 0}, {"order": "spins opposed in none of the Mn–Mn pairs at 3.52 Å, none at 4.99 Å and all at 6.94 Å", "energy_meV_per_magnetic_atom": 15.4}, {"order": "spins opposed in half of the Mn–Mn pairs at 3.52 Å, 1/4 at 4.99 Å and all at 6.94 Å", "energy_meV_per_magnetic_atom": 32}, {"order": "spins opposed in half of the Mn–Mn pairs at 3.52 Å, 3/4 at 4.99 Å and half at 6.94 Å", "energy_meV_per_magnetic_atom": 36}, {"order": "spins opposed in all of the Mn–Mn pairs at 3.52 Å, half at 4.99 Å and all at 6.94 Å", "energy_meV_per_magnetic_atom": 50}]}, "structure": {"cell": {"a": 9.353, "b": 3.511, "c": 6.949, "beta": 111.42}, "sites": [["Hf", "2a", 0, 0, 0], ["Mn", "2c", 0, 0, 0.5], ["Au", "4i", 0.3358, 0, 0.1707], ["Au", "4i", 0.338, 0, 0.6656]], "relaxed_in": "r²SCAN", "starting_structure": "a guess, made by putting other elements into another crystal's structure, and relaxing or resizing it with learned potentials"}, "ground_state": {"method": "r²SCAN", "program": "dft", "energy_above_hull_meV_per_atom": 0}, "notes_on_the_results": {"notes": ["By their coarse meshes of k-points, the list's energies can be several meV off.", "This is the lowest state found from eight collinear starts. The list's distances and energies, per Mn, are from rougher runs with fewer k-points, on the structure relaxed from parallel spins. With the two compared states relaxed and with the full k-points, the best other state lies 17.9 meV per Mn higher. The list leaves out further states, from +61 up."]}}